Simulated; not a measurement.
{"formula": "Na2SbO(OH)5", "space_group": "P-1", "property": "orbital make-up of the electronic states", "method": {"name": "r²SCAN, with Löwdin's projections of the states", "program": "our DFT code", "known_error": "In our tests on 61 crystals, our DFT code and VASP agreed within 0.05 eV on a centre and 1 point on a share nine times in ten, but another choice of orbitals often changes a share by 10 to 60% of itself, and typically moves a centre by 0.1 eV, or by 0.3 for an early metal's d and 0.7 for a metal's p."}, "notes": ["Our DFT code projects the states on free atoms' orbitals, made orthogonal by Löwdin's method, and our own script averages over energy, so counts and shares are approximate.", "A shell's centre is the mean energy of the middle 80% of its filled states, over all its element's atoms, and its marks are the means around their 10% and 90% points. Its count includes its share of the bonds, so a formally empty shell has one too.", "What a shell has below the lowest energy that is counted, as in the 2s bands of N, O and F, is left out, so its count can be short.", "Energies are from the valence-band top, and states are counted down to −12 eV, or −17 for Sb 5s. A shell may have gaps between its marks, so its centre is a mean and needn't be a level. Weight in a distant band can pull a mark far out, and the centre too.", "The shares of the highest filled and the lowest empty state are means over any states that are degenerate with them. Those within 0.3 eV can differ, since a flatter band nearby can outweigh that state.", "These states are calculated without spin–orbit coupling, which would split Sb 5p.", "The remaining notes are on the crystal's structure and ground state.", "The gap in r²SCAN is typically 20 to 30% too narrow, by our tests."], "caution": "Some of these results are doubtful; see the notes after them.", "structure": {"cell": {"a": 5.116, "b": 6.099, "c": 8.855, "alpha": 84.32, "beta": 73.31, "gamma": 84.12}, "sites": [["Na", "2i", 0.1872, 0.2076, 0.4425], ["Na", "2i", 0.2695, 0.6879, 0.9507], ["Sb", "2i", 0.4767, 0.2411, 0.7337], ["O", "2i", 0.2003, 0.4305, 0.648], ["O", "2i", 0.2237, 0.2948, 0.9469], ["O", "2i", 0.2654, 0.9769, 0.7427], ["O", "2i", 0.2813, 0.9405, 0.1499], ["O", "2i", 0.288, 0.8177, 0.4724], ["O", "2i", 0.3483, 0.4873, 0.2453], ["H", "2i", 0.0838, 0.95, 0.2052], ["H", "2i", 0.1498, 0.5271, 0.2672], ["H", "2i", 0.2607, 0.173, 0.0213], ["H", "2i", 0.2658, 0.5686, 0.5847], ["H", "2i", 0.3002, 0.9165, 0.6375]], "relaxed_in": "r²SCAN", "starting_structure": "a guess, made by putting other elements into another crystal's structure, and relaxing or resizing it with learned potentials"}, "values": {"filled_shells": {"Sb 5s": {"electrons_per_atom": 0.8, "centre_eV": -8.11, "lower_mark_eV": -10.5, "upper_mark_eV": -4.9}, "Sb 5p": {"electrons_per_atom": 1.2, "centre_eV": -4.56, "lower_mark_eV": -6.3, "upper_mark_eV": -2.4}, "O 2p": {"electrons_per_atom": 5.1, "centre_eV": -2.26, "lower_mark_eV": -6.0, "upper_mark_eV": -0.3}, "H 1s": {"electrons_per_atom": 0.3, "centre_eV": -5.53, "lower_mark_eV": -7.4, "upper_mark_eV": -3.4}}, "shares_within_0.3_eV_of_the_valence_band_top_percent": {"O 2p": 97, "the rest": 2}, "shares_within_0.3_eV_of_the_conduction_band_bottom_percent": {"O 2p": 20, "Sb 5s": 20, "H 1s": 7, "the rest": 53}, "shares_of_the_highest_filled_state_percent": {"O 2p": 98, "the rest": 1}, "shares_of_the_lowest_empty_state_percent": {"Sb 5s": 18, "O 2p": 17, "H 1s": 7, "the rest": 57}}, "ground_state": {"method": "r²SCAN", "program": "our DFT code", "energy_above_hull_meV_per_atom": 0, "magnetic_order": "none"}, "notes_on_the_results": {"notes": ["The rest of the states lies in shells that aren't named, such as most elements' outer s, or in no orbital, as between the atoms. At the conduction-band bottom it is so large that the named shells are a poor description. Most metals' empty p shells aren't projected on, so their neighbours' counts and shares take in part of that weight."]}, "run_times": {"this_property": ["Our DFT code, r²SCAN single point with density of states (28 atoms, 60 k-points, 756-point k-mesh for the density of states): 33 s on 16 vCPUs (AMD EPYC)."]}}